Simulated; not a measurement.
{"material": "I4/m Nb₄N₅(100) on P-3m1 SrZn₂P₂(0001)", "family": "metals on semiconductors and insulators", "design": {"substrate": "SrZn2P2", "film": "Nb4N5", "fit": 1}, "method": "One abrupt interface between two stoichiometric slabs in vacuum, at 0 K, with the film strained to the substrate. Each crystal was relaxed beforehand in r²SCAN+rVV10 in VASP. The learned potential PET-MAD ranked its faces and endings, and with D3 chose the arrangement, and but for a ferromagnet set the film's thinning and inner displacements and each slab's far face, which DFT holds as they are. r²SCAN+rVV10 in our DFT code (PAW, 480 eV, dipole correction) relaxed up to 6 Å on each side of the interface, and the same atoms of each slab alone, for up to three pairs of endings. The values are those of the pair with the highest work of separation less what its two cuts cost in the potential. Band edges are those of the unstrained bulk crystals in HSE06, plus any spin–orbit shift from r²SCAN in VASP, lined up by the atoms' potentials in each slab's middle, and followed to the interface along any field there.", "check_against_measurements": {"summary": "The barriers were compared with published measurements on 249 pairs, whatever face was measured and with a pair's two barriers related by its measured gap, and were 0.45 eV off for electrons and 0.53 for holes (root mean square), with the largest misses on wide gaps. Their differences between two substrates under one metal beat predicting none, though for electrons only narrowly without the gaps of over 5 eV, but those between two metals on one substrate didn't: they were 0.44 eV off against 0.38, though 70% of those measured at 0.2 eV or more had the right sign. The works were compared with those of 62 pairs, mostly from liquid drops on ceramics or glass and then raised by 28% (the median by which the solid metals' calculated surface energies exceed their liquids' measured surface tensions), and were 0.76 J/m² too high on average, most of all on nitrides, SiC and diamond, and their differences were worse than predicting none (1.04 against 0.54 J/m²). The dipole is unchecked. Where two metals' barriers were calculated to differ by 0.65 eV or more, the measured difference was typically a third of that, so a ranking of metals is the calculation's, and may not hold in real contacts. The 25 electron barriers that were calculated at 0.6 eV or less, with 1.5 eV or more for holes, were 0.5 eV too low on average. About a fifth of the library was added after this comparison: most of its magnets, ordered alloys and semimetals, every crystal of over 24 atoms, and those with Pr, Nd or a noble gas. Eleven electron barriers with those metals, seven of them Cr's, were then 0.77 eV off, or 0.43 without Cr on BN, which was 2.2 eV too low. Three more were stopped unfinished.", "properties": {"electron barrier": {"bar": "missed, with an error in a change of substrate of 0.63 eV, against a bar of 0.40 and 1.31 for predicting no change", "least_change_taken_as_resolved": "0.65 eV"}, "hole barrier": {"bar": "missed, with an error in a change of substrate of 0.80 eV, against a bar of 0.40 and 1.71 for predicting no change", "least_change_taken_as_resolved": "0.8 eV"}}, "failed": {"a barrier's change between two metals on one substrate": "an error of 0.44 eV, against a bar of 0.40 and 0.38 for predicting no change", "work of separation": "an error in a change of 1.04 J/m², against a bar of 0.45 and 0.54 for predicting no change"}}, "known_limit": "Against measurements of liquid metals on crystals with a gap, this method's works of separation did worse than predicting no change. They are those of ideal, clean faces, and can be many times the measured ones, above all on diamond, SiC and nitrides. Where a line on other endings gives only their values, their warnings weren't printed. Such an ending may have a field, charge in its bands, next to no gap or rearranged atoms, as about half of those in a test of junctions did.", "warnings": ["Nothing tests whether the two crystals would react, or whether this interface could be grown. Other faces, endings or oxygen contents can give very different values."], "substrate": {"formula": "SrZn2P2", "space_group": "P-3m1", "lattice_lengths_A": [4.068, 4.068, 7.079], "face": "(0001)", "cells_in_the_ending": 1, "outer_planes_before_relaxing": "Zn, P at 0.7 Å, Sr at 2.6 Å", "hse06_gap_eV": 1.45, "spin_orbit_coupling_included": true, "bare_ionisation_energy_eV": 5.01, "bare_electron_affinity_eV": 3.57}, "film": {"formula": "Nb4N5", "space_group": "I4/m", "lattice_lengths_A": [6.866, 6.866, 4.275], "face": "(100)", "cells_in_the_ending": 1, "outer_planes_before_relaxing": "NbN, NbN at 0.8 Å, NbN at 1.4 Å, NbN at 2.1 Å", "bare_work_function_eV": 3.18}, "fit": "1 cell of Nb₄N₅(100) on 2 of SrZn₂P₂(0001), with [001] along [11-20], in 28.7 Å² and 76 atoms; the film is strained by +2.6% and −4.8% in the plane and +1.8% along its normal", "values": {"electron_barrier_eV": 0.53, "hole_barrier_eV": 0.91, "work_of_separation_J_per_m2": 1.59, "shortest_distance_across_A": 2.08, "interface_dipole_eV": -0.92}, "standard_errors": {}, "definitions": {"electron_barrier_eV": "The substrate's conduction edge less the Fermi level.", "hole_barrier_eV": "The Fermi level less the substrate's valence edge.", "work_of_separation_J_per_m2": "The energy to part the interface into two relaxed slabs, with the film still strained.", "shortest_distance_across_A": "The shortest distance between an atom of the substrate and one of the film.", "interface_dipole_eV": "How far joining raises the film's levels against the substrate's, from where a common vacuum level puts them."}, "search": ["the learned potential PET-MAD, with D3's dispersion, relaxed 48 placings of 3 pairs of endings, and has a work of separation of 1.81 J/m² for this one", "SrZn₂P₂ ends, before relaxing and in one cell of its face, in Zn, P at 0.7 Å, Sr at 2.6 Å", "Nb₄N₅ ends, before relaxing and in one cell of its face, in NbN, NbN at 0.8 Å, NbN at 1.4 Å, NbN at 2.1 Å"], "other_endings": ["in the same DFT with Nb₄N₅ ending in NbN, NbN at 0.8 Å, N at 1.5 Å, NbN at 2.2 Å, which ranks 0.10 J/m² behind: electron barrier 0.41 eV, hole barrier 1.04 eV, dipole −0.90 eV and work of separation 1.63 J/m²", "in the same DFT with Nb₄N₅ ending in N, NbN at 0.7 Å, NbN at 1.4 Å, NbN at 2.0 Å, which ranks 0.36 J/m² behind: electron barrier 0.91 eV, hole barrier 0.54 eV, dipole −0.02 eV and work of separation 1.23 J/m²"], "bonding": "shortest distance across 2.08 Å (N–Zn, the film's atom first); contacts within 1.17 times their covalent radii and 0.7 Å of both atoms' shortest: N–Zn 7.0 per nm² at 2.08–2.13 Å, Nb–P 3.5 per nm² at 2.63 Å", "structure": {"cell_A": [[4.068, 0.0, 0.0], [0.0, 7.046, 0.0], [0.0, 0.0, 56.0]], "symbols": "Zn P Sr P Zn Zn P Sr P Zn Zn P Sr P Zn Zn P Sr P Zn Zn P Sr P Zn Zn P Sr P Zn Zn P Sr P Zn Zn P Sr P Zn N N Nb N Nb Nb N Nb N N N Nb N Nb Nb N Nb N N N Nb N Nb Nb N Nb N N N Nb N Nb Nb N Nb N", "substrate_atoms": 40, "positions_from_the_learned_potential_A": [[2.03, 1.18, 7.47], [4.06, 2.35, 7.82], [4.07, 0.0, 9.89], [2.03, 1.17, 11.82], [-0.0, 2.35, 12.49], [2.03, 1.17, 14.33], [-0.0, 2.35, 15.0], [0.0, 0.0, 16.95], [2.03, 1.17, 18.9], [-0.0, 2.35, 19.57], [2.03, 1.17, 21.41], [-0.0, 2.35, 22.08], [0.0, 0.0, 24.03], [2.03, 1.17, 25.98], [-0.0, 2.35, 26.64], [2.03, 1.17, 28.49], [4.07, 2.35, 29.17], [4.07, 7.01, 31.06], [2.03, 1.16, 32.97], [4.07, 2.38, 33.61], [4.07, 4.7, 7.47], [2.03, 5.87, 7.82], [2.03, 3.52, 9.89], [4.07, 4.7, 11.82], [2.03, 5.87, 12.49], [4.07, 4.7, 14.33], [2.03, 5.87, 15.0], [2.03, 3.52, 16.95], [4.07, 4.7, 18.9], [2.03, 5.87, 19.57], [4.07, 4.7, 21.41], [2.03, 5.87, 22.08], [2.03, 3.52, 24.03], [4.07, 4.7, 25.98], [2.03, 5.87, 26.64], [4.07, 4.7, 28.49], [2.03, 5.87, 29.16], [2.03, 3.55, 31.09], [0.0, 4.7, 33.14], [2.03, 5.8, 33.71], [2.03, 3.85, 48.53], [0.0, 5.86, 47.87], [2.03, 5.65, 47.77], [2.04, 0.8, 47.53], [4.07, 0.71, 46.97], [2.03, 2.84, 47.0], [4.07, 2.83, 46.46], [4.07, 5.06, 45.81], [2.03, 4.83, 45.9], [4.07, 0.03, 45.16], [2.03, 2.17, 44.5], [4.07, 2.04, 44.39], [0.0, 4.17, 43.77], [2.04, 4.2, 43.66], [4.06, 6.31, 43.24], [2.03, 6.31, 42.98], [2.03, 1.53, 42.41], [4.07, 1.27, 42.34], [2.03, 3.49, 41.68], [4.07, 5.71, 41.03], [2.03, 5.44, 40.96], [2.03, 0.64, 40.37], [4.07, 0.72, 40.19], [2.04, 2.75, 39.76], [0.0, 2.82, 39.51], [4.07, 5.0, 38.93], [2.03, 4.85, 38.9], [4.06, 6.98, 38.25], [2.04, 2.24, 37.41], [0.0, 1.86, 37.54], [0.0, 4.16, 36.82], [2.03, 4.34, 36.97], [0.0, 6.31, 36.36], [2.04, 6.15, 35.83], [2.04, 1.13, 35.57], [0.0, 1.31, 35.45]], "relaxed_positions_A": [[2.03, 1.18, 7.47], [4.06, 2.35, 7.82], [4.07, 0.0, 9.89], [2.03, 1.17, 11.82], [0.0, 2.35, 12.49], [2.03, 1.17, 14.33], [0.0, 2.35, 15.0], [0.0, 0.0, 16.95], [2.03, 1.17, 18.9], [0.0, 2.35, 19.57], [2.03, 1.17, 21.41], [0.0, 2.35, 22.08], [0.0, 0.0, 24.03], [2.03, 1.17, 25.98], [0.0, 2.35, 26.64], [2.03, 1.17, 28.49], [4.07, 2.35, 29.16], [4.07, 7.03, 31.1], [2.03, 1.2, 33.0], [4.07, 2.39, 33.69], [4.07, 4.7, 7.47], [2.03, 5.87, 7.82], [2.03, 3.52, 9.89], [4.07, 4.7, 11.82], [2.03, 5.87, 12.49], [4.07, 4.7, 14.33], [2.03, 5.87, 15.0], [2.03, 3.52, 16.95], [4.07, 4.7, 18.9], [2.03, 5.87, 19.57], [4.07, 4.7, 21.41], [2.03, 5.87, 22.08], [2.03, 3.52, 24.03], [4.07, 4.7, 25.98], [2.03, 5.87, 26.64], [4.07, 4.7, 28.49], [2.03, 5.87, 29.15], [2.03, 3.56, 31.11], [0.0, 4.71, 33.14], [2.03, 5.83, 33.66], [2.03, 3.79, 48.62], [0.0, 5.8, 47.97], [2.03, 5.59, 47.86], [2.04, 0.74, 47.62], [4.07, 0.65, 47.07], [2.03, 2.78, 47.1], [4.07, 2.77, 46.56], [4.07, 5.0, 45.91], [2.04, 4.77, 46.0], [4.07, -0.03, 45.26], [2.03, 2.11, 44.6], [4.07, 1.99, 44.49], [0.0, 4.11, 43.87], [2.04, 4.14, 43.76], [4.07, 6.25, 43.34], [2.03, 6.25, 43.08], [2.04, 1.47, 42.51], [4.07, 1.21, 42.44], [2.04, 3.43, 41.78], [4.07, 5.65, 41.12], [2.03, 5.39, 41.06], [2.03, 0.57, 40.52], [4.07, 0.65, 40.18], [2.03, 2.67, 39.87], [0.0, 2.78, 39.62], [4.07, 4.96, 38.89], [2.03, 4.66, 39.01], [4.07, 6.96, 38.29], [2.03, 2.21, 37.48], [0.0, 1.86, 37.59], [0.0, 4.08, 36.84], [2.03, 4.3, 36.91], [0.0, 6.24, 36.4], [2.03, 6.08, 35.72], [2.03, 1.11, 35.63], [0.0, 1.26, 35.51]], "largest_force_eV_per_A": 0.024}, "run_times": ["structure search with the learned potential PET-MAD and D3 (76 atoms): 225 s on 16 vCPUs (AMD EPYC).", "r²SCAN+rVV10 potentials and edges of a bulk crystal in our DFT code (5 atoms): 5 s on 16 vCPUs (AMD EPYC).", "HSE06 band edges of a bulk crystal in our DFT code (5 atoms): 10 s on 16 vCPUs (Intel Xeon).", "r²SCAN+rVV10 relaxation of a slab in our DFT code, 7 runs (36 to 76 atoms): 16 to 229 s each on 16 vCPUs (AMD EPYC).", "r²SCAN+rVV10 single point of a slab in our DFT code, 7 runs (36 to 76 atoms): 22 to 165 s each on 16 vCPUs (AMD EPYC, Intel Xeon)."]}